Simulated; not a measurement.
{"series": "Selective deposition: Ru(EtCp)₂ [bis(ethylcyclopentadienyl)ruthenium] on a layer of SiMe₂(C₂H₄CF₃)(NMe₂) [(dimethylamino)dimethyl(3,3,3-trifluoropropyl)silane] on each surface", "what_changes": "the surface", "about": "These values are gathered from the members' own records, and the series may have further members that aren't given here. A pair of members is compared in the methods that have both. The methods disagree on it if two put it in opposite orders, each by more than any stated margin, and it's otherwise too close to tell if one is within that margin. Signs are counted likewise. A percentage is null where the mean size is within the margin. Agreement between methods doesn't show that they're right.", "quantities": [{"quantity": "the whole precursor's adsorption energy on the full layer, in eV", "methods_and_checks": ["Plane-wave PAW DFT on slabs in the DFT code. Learned potentials proposed the structures, r²SCAN+rVV10 converged them, and any other method is a single point on those. Energies have no zero-point terms. Each member has the fastest of its searched reactions, by transition-state theory at 250 °C and 10 Pa, so the sort can change along the series. A product can fall back until its by-product leaves, or until a further step uses it up, which is assumed to take a second. An H atom that splits off an arriving molecule on a metal is assumed not to return. The layer is one packing in a small periodic cell, on an ideal slab, and a missing molecule repeats in every cell. A real layer has a range of gaps, and boundaries and dirt, and can spread aside to make room. A co-reactant can also change it, as by hydrolysing a silane's remaining ligands. So these numbers don't say whether a real film grows. No barrier in a layer has been checked against a measurement. Forty cases on layers were searched again, from another seed and with twice the effort. In r²SCAN+rVV10, 76 bound states moved by 0.06 eV on average (5% of the binding), and three were lower by 0.2 to 0.9 eV. 126 reactions' tops moved by 0.15 eV (13% of their mean distance from the gas's level): 12 were lower by 0.2 to 1.3 eV, and 14 higher by 0.2 to 1.0. So the fastest rate at 250 °C moved over a hundredfold on 17 of 75 faces. Both searches share their potentials and their rules for sites, and can miss the same path. These are calculated steps on ideal slabs, and no forecast of whether or where a film grows, even where the methods agree. A rule that we built on such steps called 22 of 50 published cases of selective deposition rightly (44%), where always saying “no selectivity” gets 25."], "members": [{"member": "amorphous SiO₂ with 4.1 OH per nm²", "r²SCAN+rVV10": -0.81, "rev-vdW-DF2": -0.68, "optB88-vdW": -1.09, "HSE06-D3(BJ)": -0.73, "ωB97M-V": -0.94}, {"member": "bare Ru(0001)", "note": "No sound bound state of the whole precursor was found."}, {"member": "methylated amorphous SiO₂ (a model of SiOCH), with 2.8 Si–CH₃ and 1.4 OH per nm²", "r²SCAN+rVV10": -0.71, "rev-vdW-DF2": -0.67, "optB88-vdW": -1.0, "HSE06-D3(BJ)": -0.8, "ωB97M-V": -0.82}], "agreement": {"margin": 0.1, "all methods": {"on_each_member's_sign": {"agree": 2, "disagree": 0}, "on_each_pair's_order": {"agree": 0, "disagree": 0, "too_close_to_tell": 1}}, "rev-vdW-DF2 against r²SCAN+rVV10": {"on_each_member's_sign": {"agree": 2, "disagree": 0}, "on_each_pair's_order": {"agree": 0, "disagree": 0, "too_close_to_tell": 1}, "mean_difference": 0.085, "mean_absolute_difference_as_percent_of_the_mean_size": 11.2, "mean_absolute_difference_in_changes_between_members_as_percent_of_their_mean_size": 90.0}, "optB88-vdW against r²SCAN+rVV10": {"on_each_member's_sign": {"agree": 2, "disagree": 0}, "on_each_pair's_order": {"agree": 0, "disagree": 0, "too_close_to_tell": 1}, "mean_difference": -0.285, "mean_absolute_difference_as_percent_of_the_mean_size": 37.5, "mean_absolute_difference_in_changes_between_members_as_percent_of_their_mean_size": 10.0}, "HSE06-D3(BJ) against r²SCAN+rVV10": {"on_each_member's_sign": {"agree": 2, "disagree": 0}, "on_each_pair's_order": {"agree": 0, "disagree": 0, "too_close_to_tell": 1}, "mean_difference": -0.005, "mean_absolute_difference_as_percent_of_the_mean_size": 11.2, "mean_absolute_difference_in_changes_between_members_as_percent_of_their_mean_size": 170.0}, "ωB97M-V against r²SCAN+rVV10": {"on_each_member's_sign": {"agree": 2, "disagree": 0}, "on_each_pair's_order": {"agree": 0, "disagree": 0, "too_close_to_tell": 1}, "mean_difference": -0.12, "mean_absolute_difference_as_percent_of_the_mean_size": 15.8, "mean_absolute_difference_in_changes_between_members_as_percent_of_their_mean_size": 20.0}}}, {"quantity": "the energy of the fastest reaction's top on the full layer, from the reactants, in eV", "methods_and_checks": ["Plane-wave PAW DFT on slabs in the DFT code. Learned potentials proposed the structures, r²SCAN+rVV10 converged them, and any other method is a single point on those. Energies have no zero-point terms. Each member has the fastest of its searched reactions, by transition-state theory at 250 °C and 10 Pa, so the sort can change along the series. A product can fall back until its by-product leaves, or until a further step uses it up, which is assumed to take a second. An H atom that splits off an arriving molecule on a metal is assumed not to return. The layer is one packing in a small periodic cell, on an ideal slab, and a missing molecule repeats in every cell. A real layer has a range of gaps, and boundaries and dirt, and can spread aside to make room. A co-reactant can also change it, as by hydrolysing a silane's remaining ligands. So these numbers don't say whether a real film grows. No barrier in a layer has been checked against a measurement. Forty cases on layers were searched again, from another seed and with twice the effort. In r²SCAN+rVV10, 76 bound states moved by 0.06 eV on average (5% of the binding), and three were lower by 0.2 to 0.9 eV. 126 reactions' tops moved by 0.15 eV (13% of their mean distance from the gas's level): 12 were lower by 0.2 to 1.3 eV, and 14 higher by 0.2 to 1.0. So the fastest rate at 250 °C moved over a hundredfold on 17 of 75 faces. Both searches share their potentials and their rules for sites, and can miss the same path. These are calculated steps on ideal slabs, and no forecast of whether or where a film grows, even where the methods agree. A rule that we built on such steps called 22 of 50 published cases of selective deposition rightly (44%), where always saying “no selectivity” gets 25."], "members": [{"member": "amorphous SiO₂ with 4.1 OH per nm²", "note": "O–H* + Ru(EtCp)₂ → O–Ru(EtCp)* + EtCpH.", "r²SCAN+rVV10": 1.97, "rev-vdW-DF2": 2.19, "optB88-vdW": 1.62, "HSE06-D3(BJ)": 2.44, "ωB97M-V": 2.11}, {"member": "methylated amorphous SiO₂ (a model of SiOCH), with 2.8 Si–CH₃ and 1.4 OH per nm²", "note": "O–H* + Ru(EtCp)₂ → O–Ru(EtCp)* + EtCpH. Somewhere on its path other bonds changed too, or an inhibitor was pushed up.", "r²SCAN+rVV10": 1.86, "rev-vdW-DF2": 1.91, "optB88-vdW": 1.49, "HSE06-D3(BJ)": 1.99, "ωB97M-V": 2.09}], "agreement": {"margin": 0.1, "all methods": {"on_each_member's_sign": {"agree": 2, "disagree": 0}, "on_each_pair's_order": {"agree": 0, "disagree": 0, "too_close_to_tell": 1}}, "rev-vdW-DF2 against r²SCAN+rVV10": {"on_each_member's_sign": {"agree": 2, "disagree": 0}, "on_each_pair's_order": {"agree": 1, "disagree": 0}, "mean_difference": 0.135, "mean_absolute_difference_as_percent_of_the_mean_size": 7.0, "mean_absolute_difference_in_changes_between_members_as_percent_of_their_mean_size": 154.5}, "optB88-vdW against r²SCAN+rVV10": {"on_each_member's_sign": {"agree": 2, "disagree": 0}, "on_each_pair's_order": {"agree": 1, "disagree": 0}, "mean_difference": -0.36, "mean_absolute_difference_as_percent_of_the_mean_size": 18.8, "mean_absolute_difference_in_changes_between_members_as_percent_of_their_mean_size": 18.2}, "HSE06-D3(BJ) against r²SCAN+rVV10": {"on_each_member's_sign": {"agree": 2, "disagree": 0}, "on_each_pair's_order": {"agree": 1, "disagree": 0}, "mean_difference": 0.3, "mean_absolute_difference_as_percent_of_the_mean_size": 15.7, "mean_absolute_difference_in_changes_between_members_as_percent_of_their_mean_size": 309.1}, "ωB97M-V against r²SCAN+rVV10": {"on_each_member's_sign": {"agree": 2, "disagree": 0}, "on_each_pair's_order": {"agree": 0, "disagree": 0, "too_close_to_tell": 1}, "mean_difference": 0.185, "mean_absolute_difference_as_percent_of_the_mean_size": 9.7, "mean_absolute_difference_in_changes_between_members_as_percent_of_their_mean_size": 81.8}}}, {"quantity": "the whole precursor's adsorption energy on the layer with one molecule missing, in eV", "methods_and_checks": ["Plane-wave PAW DFT on slabs in the DFT code. Learned potentials proposed the structures, r²SCAN+rVV10 converged them, and any other method is a single point on those. Energies have no zero-point terms. Each member has the fastest of its searched reactions, by transition-state theory at 250 °C and 10 Pa, so the sort can change along the series. A product can fall back until its by-product leaves, or until a further step uses it up, which is assumed to take a second. An H atom that splits off an arriving molecule on a metal is assumed not to return. The layer is one packing in a small periodic cell, on an ideal slab, and a missing molecule repeats in every cell. A real layer has a range of gaps, and boundaries and dirt, and can spread aside to make room. A co-reactant can also change it, as by hydrolysing a silane's remaining ligands. So these numbers don't say whether a real film grows. No barrier in a layer has been checked against a measurement. Forty cases on layers were searched again, from another seed and with twice the effort. In r²SCAN+rVV10, 76 bound states moved by 0.06 eV on average (5% of the binding), and three were lower by 0.2 to 0.9 eV. 126 reactions' tops moved by 0.15 eV (13% of their mean distance from the gas's level): 12 were lower by 0.2 to 1.3 eV, and 14 higher by 0.2 to 1.0. So the fastest rate at 250 °C moved over a hundredfold on 17 of 75 faces. Both searches share their potentials and their rules for sites, and can miss the same path. These are calculated steps on ideal slabs, and no forecast of whether or where a film grows, even where the methods agree. A rule that we built on such steps called 22 of 50 published cases of selective deposition rightly (44%), where always saying “no selectivity” gets 25."], "members": [{"member": "amorphous SiO₂ with 4.1 OH per nm²", "r²SCAN+rVV10": -1.16, "rev-vdW-DF2": -1.04, "optB88-vdW": -1.47, "HSE06-D3(BJ)": -1.2, "ωB97M-V": -1.28}, {"member": "bare Ru(0001)", "r²SCAN+rVV10": -1.74, "rev-vdW-DF2": -1.37, "optB88-vdW": -1.58}], "agreement": {"margin": 0.1, "all methods": {"on_each_member's_sign": {"agree": 2, "disagree": 0}, "on_each_pair's_order": {"agree": 1, "disagree": 0}}, "rev-vdW-DF2 against r²SCAN+rVV10": {"on_each_member's_sign": {"agree": 2, "disagree": 0}, "on_each_pair's_order": {"agree": 1, "disagree": 0}, "mean_difference": 0.245, "mean_absolute_difference_as_percent_of_the_mean_size": 16.9, "mean_absolute_difference_in_changes_between_members_as_percent_of_their_mean_size": 43.1}, "optB88-vdW against r²SCAN+rVV10": {"on_each_member's_sign": {"agree": 2, "disagree": 0}, "on_each_pair's_order": {"agree": 1, "disagree": 0}, "mean_difference": -0.075, "mean_absolute_difference_as_percent_of_the_mean_size": 16.2, "mean_absolute_difference_in_changes_between_members_as_percent_of_their_mean_size": 81.0}}}, {"quantity": "the energy of the fastest reaction's top on the layer with one molecule missing, from the reactants, in eV", "methods_and_checks": ["Plane-wave PAW DFT on slabs in the DFT code. Learned potentials proposed the structures, r²SCAN+rVV10 converged them, and any other method is a single point on those. Energies have no zero-point terms. Each member has the fastest of its searched reactions, by transition-state theory at 250 °C and 10 Pa, so the sort can change along the series. A product can fall back until its by-product leaves, or until a further step uses it up, which is assumed to take a second. An H atom that splits off an arriving molecule on a metal is assumed not to return. The layer is one packing in a small periodic cell, on an ideal slab, and a missing molecule repeats in every cell. A real layer has a range of gaps, and boundaries and dirt, and can spread aside to make room. A co-reactant can also change it, as by hydrolysing a silane's remaining ligands. So these numbers don't say whether a real film grows. No barrier in a layer has been checked against a measurement. Forty cases on layers were searched again, from another seed and with twice the effort. In r²SCAN+rVV10, 76 bound states moved by 0.06 eV on average (5% of the binding), and three were lower by 0.2 to 0.9 eV. 126 reactions' tops moved by 0.15 eV (13% of their mean distance from the gas's level): 12 were lower by 0.2 to 1.3 eV, and 14 higher by 0.2 to 1.0. So the fastest rate at 250 °C moved over a hundredfold on 17 of 75 faces. Both searches share their potentials and their rules for sites, and can miss the same path. These are calculated steps on ideal slabs, and no forecast of whether or where a film grows, even where the methods agree. A rule that we built on such steps called 22 of 50 published cases of selective deposition rightly (44%), where always saying “no selectivity” gets 25."], "members": [{"member": "amorphous SiO₂ with 4.1 OH per nm²", "note": "O–H* + Ru(EtCp)₂ → O–Ru(EtCp)* + EtCpH. Its top is a constrained structure, and no saddle.", "r²SCAN+rVV10": 1.4, "rev-vdW-DF2": 1.49, "optB88-vdW": 0.95, "HSE06-D3(BJ)": 1.61, "ωB97M-V": 1.59}, {"member": "bare Ru(0001)", "note": "Ru(EtCp)₂ → C₁₄H₁₇Ru* + H*, by C–H scission.", "r²SCAN+rVV10": -1.12, "rev-vdW-DF2": -0.8, "optB88-vdW": -0.89}], "agreement": {"margin": 0.1, "all methods": {"on_each_member's_sign": {"agree": 2, "disagree": 0}, "on_each_pair's_order": {"agree": 1, "disagree": 0}}, "rev-vdW-DF2 against r²SCAN+rVV10": {"on_each_member's_sign": {"agree": 2, "disagree": 0}, "on_each_pair's_order": {"agree": 1, "disagree": 0}, "mean_difference": 0.205, "mean_absolute_difference_as_percent_of_the_mean_size": 16.3, "mean_absolute_difference_in_changes_between_members_as_percent_of_their_mean_size": 9.1}, "optB88-vdW against r²SCAN+rVV10": {"on_each_member's_sign": {"agree": 2, "disagree": 0}, "on_each_pair's_order": {"agree": 1, "disagree": 0}, "mean_difference": -0.11, "mean_absolute_difference_as_percent_of_the_mean_size": 27.0, "mean_absolute_difference_in_changes_between_members_as_percent_of_their_mean_size": 27.0}}}]}